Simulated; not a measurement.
{"formula": "Rb2GdIrO6", "space_group": "Fm-3m", "property": "Bader charges", "method": {"name": "r²SCAN, with Bader's analysis of the density", "program": "our DFT code", "known_error": "In our tests on over 100 crystals, our DFT code's and VASP's mean charges of an element differed by 0.01 e in the median, and by about 0.3 e at most, in perchlorates, where our DFT code's match a calculation with all the electrons."}, "notes": ["A Bader charge is not an oxidation state: in a salt it's usually smaller, and in an alloy it also counts how the atoms share the space.", "Our own script averages the atoms' charges, and gives any maximum of the density on a bond between two like atoms of a non-metal or metalloid to those atoms.", "Electrons between the atoms, as in an electride, count as an atom's unless the density has a maximum there.", "The values leave out spin–orbit coupling.", "The remaining notes are on the crystal's structure and ground state.", "Without a U, r²SCAN can turn an insulating oxide or halide with moments into a metal.", "The magnetic orders were compared without spin–orbit coupling, which is strong on Ir, and can change which is lowest.", "r²SCAN can give a metal moments that are too large, or that the real one lacks, and can choose the wrong order."], "caution": "The crystal's structure or ground state is in some doubt; see the notes after the results.", "structure": {"cell": {"a": 8.38}, "sites": [["Rb", "8c", 0.25, 0.25, 0.25], ["Gd", "4a", 0, 0, 0], ["Ir", "4b", 0.5, 0.5, 0.5], ["O", "24e", 0.2733, 0, 0]], "relaxed_in": "r²SCAN", "starting_structure": "a guess, made by putting other elements into another crystal's structure, and relaxing or resizing it with learned potentials"}, "values": {"mean_charges_e": {"Rb": 0.85, "Gd": 2.17, "Ir": 2.46, "O": -1.05}, "mean_basin_volumes_Å3": {"Rb": 21.1, "Gd": 14.4, "Ir": 10.0, "O": 13.4}}, "ground_state": {"method": "r²SCAN", "program": "our DFT code", "energy_above_hull_meV_per_atom": 5, "magnetic_order": "antiferromagnetic", "kind_of_order_is_decided_in_this_method": false}, "notes_on_the_results": {"notes": ["The remaining notes are on the crystal's structure and ground state.", "The magnetic order is undecided, since the lowest states are too close to rank with confidence.", "The Ir ions lie on a symmetry axis and, by a rough count from the net moment, may have their d level partly filled. Uniform strains that split it led to no clearly lower state, but no run started from a Jahn–Teller distortion that alternates from ion to ion. So r²SCAN could have missed a gap that needs such a distortion, or an order of the orbitals or charges."]}, "run_times": {"this_property": ["Our DFT code, r²SCAN single point with Bader charges (20 atoms, 432 k-points, spin-polarised): 2.6 min on 16 vCPUs (Intel Xeon)."]}}